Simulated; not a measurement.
{"reaction": "RuCl4 + BH3 → RuHCl3 + BH2Cl", "what": "Exchange of ligands in the gas: Cl on Ru changes places with H on the B of BH3.", "about": "One reaction of two uncharged molecules in the gas. The first is a precursor for atomic layer or chemical vapour deposition, a fragment of one or the product of its earlier exchanges, and the other a co-reactant, etchant, by-product or radical that it may meet. Such reactions run where doses overlap, and are only analogues of those on a surface. The reaction was listed by rule, so the same pair may react faster in another way, and its molecules may never have been made. Each is taken as a monomer, though some, such as BH3 and many of Al's, dimerise. Formulas show which atoms are joined, and no multiple bonds.", "method": {"program": "PySCF 2.15.1, in Gaussian basis sets with density fitting. Elements beyond Kr have scalar-relativistic core potentials, and lighter ones no relativity.", "search": "The learned potential OrbMol-v2 searched each molecule's shapes, conformers and spins. It sought the path from random guesses with the bonds half made, and by drawing the free molecules together, and followed each saddle down on both sides. Isomers of one complex are taken to interconvert freely.", "structures": "The lowest few forms of each molecule and the lowest path's saddles were relaxed in ωB97X-D3(BJ), in def2-TZVP with def2-SVP on C and H. So were that path's intermediates, and the reactants' complex and the deepest one where the potential binds them by over 34 kJ/mol, in one whole spin. That functional also gave the harmonic vibrations (by finite differences), the dipoles, the Mayer bond orders and the Hirshfeld charges, whose free atoms are spherical, spin-restricted Hartree–Fock ones. A structure that is marked as repeated is ωB97X-V's instead, as are its vibrations.", "energies": "Single points on those structures in def2-TZVPD, with no counterpoise correction. ωB97M-V is the main method, and each molecule has the spin that is lowest in it. Open shells are unrestricted, and so is a singlet saddle, pair's complex or molecule with a partly filled d shell, where ωB97X-D3(BJ) finds that lower. Those states were tested for stability only in that functional, from which the others start. The d⁰ molecules of Cr, Ru and Os were tested too, unless a doubt says otherwise, but are taken as open shells only where all four functionals prefer that by 8 kJ/mol or more, since exact exchange favours it. Other singlet molecules are restricted and untested. r²SCAN has no exact exchange, and usually puts barriers too low. Spin–orbit coupling is left out, but for the levels of free O, OH and halogen atoms, which are from separate first-order PBE0 runs in our DFT code.", "CCSD(T)": "On restricted Hartree–Fock orbitals with a frozen core, in def2-TZVPP, plus MP2's change on going to def2-QZVPP. It isn't extrapolated to a complete basis. Transition metals' outer s and p shells, and the d shells of Ga to Br and In to I, are correlated in these valence bases with no counterpoise correction, which overbinds their saddles and complexes (by up to 26 kJ/mol, or 39%, in a few tests in MP2).", "thermal_terms": "Ideal gases at 1 bar, of rigid rotors with unscaled harmonic vibrations, each in one conformer. The entropy of modes under about 100 cm⁻¹ is damped by Grimme's formula. All the methods share these terms.", "rates": "Transition-state theory from the free reactants over each saddle, with Eckart's tunnelling. That is in series with their meeting, as hard spheres 5 Å across, and with the products' parting, by detailed balance with such a meeting (or for a single product, with its falling apart at kT/h). They're forward rates, in the limit of high pressure, with any complex in a steady state. An error of 10 kJ/mol changes one eightfold at 300 °C. The shared entropies' error can be tenfold too, and isn't in the spread."}, "known_errors": ["Against measurements on small molecules, ωB97M-V missed three of our five marks. Its reaction enthalpies are off by 7 kJ/mol on average (8%) in 27 cases with no transition metal, which passed, and by 20 (24%) in 14 with one, which missed. Its 16 rates of abstraction are off threefold on average, which passed. Its 12 other rates are off twentyfold, and their changes between like cases by 106%, which missed. The worst are its only two of transition metals: Ti(NMe2)4 with NH3 is ten million times too slow, for no known reason, and Fe(CO)4 with H2, which changes spin, 20,000 times too fast. Its 20 activation energies are off by 7 kJ/mol (42%), which missed. In that order CCSD(T), which lacks that Ti case, is off by 6%, 16%, elevenfold, eightfold and 21%. Four more cases have no calculated rate. Nearly all the rates are of silanes and germanes, and none is of Mo, W, Ru, Rh or Ir, nor of an exchange between centres, a silylation, an addition to an oxo or a transfer of O.", "In 47 random cases with a rate, most of them small, a separate search from other random starts gave one over ten times higher in 1 (2%), by 300,000 times, and over ten times lower in 2.", "DFT refines only the potential's lowest saddle for a stage, unless that fails. "], "molecules": {"RuCl4": {"spin": "singlet", "other_spins_over_it_kJ_mol": {"quintet": {"ωB97M-V": 25.2, "PW6B95-D3(BJ)": 20.9, "PBE0-D3(BJ)": 6.1, "r²SCAN-D4": -11.8}, "triplet": {"ωB97M-V": 33.0, "PW6B95-D3(BJ)": 28.4, "PBE0-D3(BJ)": 22.0, "r²SCAN-D4": 18.0}}, "reacting_bonds": ["Ru–Cl 2.16 Å, order 1.10"], "charges_e": ["Ru +0.51"], "dipole_D": 0.01, "symmetry_number": 12}, "BH3": {"spin": "singlet", "reacting_bonds": ["B–H 1.20 Å, order 0.98"], "charges_e": ["B +0.18"], "dipole_D": 0.0, "symmetry_number": 6}, "RuHCl3": {"spin": "singlet", "other_spins_over_it_kJ_mol": {"triplet": {"ωB97M-V": 3.0, "PW6B95-D3(BJ)": 1.9, "PBE0-D3(BJ)": -4.0, "r²SCAN-D4": -6.3}}, "reacting_bonds": ["Ru–H 1.52 Å, order 0.95"], "charges_e": ["Ru +0.44"], "dipole_D": 0.09, "symmetry_number": 3}, "BH2Cl": {"spin": "singlet", "reacting_bonds": ["B–Cl 1.74 Å, order 1.32"], "charges_e": ["B +0.17"], "dipole_D": 0.64, "symmetry_number": 2}}, "reaction_enthalpy_at_298_K_kJ_mol": {"ωB97M-V": -85.4, "PW6B95-D3(BJ)": -78.3, "PBE0-D3(BJ)": -82.4, "r²SCAN-D4": -72.9, "CCSD(T)": -89.6, "range": "16.7 kJ/mol, 20% of their mean size", "signs": "agree"}, "of_which_zero_point_kJ_mol": 4.7, "reaction_entropy_at_298_K_J_mol_K": 23.6, "ωB97M-V_reaction_free_energy_at_1_bar_kJ_mol": {"100 °C": -94.6, "200 °C": -97.3, "300 °C": -100.1, "400 °C": -103.0}, "paths": [{"whole_spin": "singlet", "tries": 64, "path": "The lowest found. A lower one may exist.", "stages": [{"repeated": "So it was repeated in ωB97X-V, which gave any structure and vibrations here.", "no_barrier": "On the potential the free reactants can fall together into an intermediate with both the old and the new bonds with no barrier. ωB97X-V single points at 20 places on that approach, from +0 to -82 kJ/mol over those molecules in their lowest spins (with the zero of the first run), show none over 4 kJ/mol, though one between two of them wouldn't show, and that functional and basis tend to bind more than ωB97M-V does."}, {"saddle_between": "an intermediate with both the old and the new bonds and the products' complex, by descents in DFT", "imaginary_mode_cm-1": "64i", "enthalpy_over_the_free_reactants_at_298_K_kJ_mol": {"ωB97M-V": -94.6, "PW6B95-D3(BJ)": -97.7, "PBE0-D3(BJ)": -109.8, "r²SCAN-D4": -104.8, "CCSD(T)": -104.8, "range": "15.2 kJ/mol, 15% of their mean size", "signs": "agree"}, "of_which_zero_point_kJ_mol": 13.3, "entropy_at_298_K_J_mol_K": -150.0, "parting": ["Ru–Cl 2.98 Å, order 0.15", "B–H 1.38 Å, order 0.47"], "forming": ["Ru–H 1.67 Å, order 0.45", "B–Cl 1.77 Å, order 1.19"], "other_bonds_between_the_two": ["Ru–B 2.11 Å, order 0.60", "Ru–H 1.69 Å, order 0.39"], "charge_on_the_first_reactants_atoms_e": -0.04, "structure_Å": "Ru 0.00 0.00 0.00; Cl -1.27 -1.09 2.46; Cl 1.03 -1.94 -0.16; Cl -0.40 0.42 -2.16; Cl 0.88 2.00 0.30; B -1.84 -0.54 0.88; H -1.38 0.72 0.59; H -3.01 -0.50 0.63; H -1.28 -1.07 -0.25"}], "lowest_complexes_found": [{"what": "the products' complex", "enthalpy_over_the_free_reactants_at_298_K_kJ_mol": {"ωB97M-V": -117.3, "PW6B95-D3(BJ)": -118.4, "PBE0-D3(BJ)": -131.6, "r²SCAN-D4": -131.8, "range": "14.5 kJ/mol, 12% of their mean size", "signs": "agree"}, "entropy_at_298_K_J_mol_K": -134.9, "parting": ["Ru–Cl 3.44 Å, order 0.06", "B–H 1.56 Å, order 0.29"], "forming": ["Ru–H 1.58 Å, order 0.67", "B–Cl 1.75 Å, order 1.29"], "other_bonds_between_the_two": ["Ru–B 2.19 Å, order 0.53", "Ru–H 1.72 Å, order 0.37"], "charge_on_the_first_reactants_atoms_e": 0.0}, {"what": "an intermediate with both the old and the new bonds", "enthalpy_over_the_free_reactants_at_298_K_kJ_mol": {"ωB97M-V": -96.7, "PW6B95-D3(BJ)": -98.7, "PBE0-D3(BJ)": -110.6, "r²SCAN-D4": -106.1, "range": "13.9 kJ/mol, 13% of their mean size", "signs": "agree"}, "entropy_at_298_K_J_mol_K": -144.0, "parting": ["Ru–Cl 2.64 Å, order 0.29", "B–H 1.40 Å, order 0.49"], "forming": ["Ru–H 1.67 Å, order 0.42", "B–Cl 1.79 Å, order 1.11"], "other_bonds_between_the_two": ["Ru–B 2.04 Å, order 0.65", "Ru–H 1.67 Å, order 0.42"], "charge_on_the_first_reactants_atoms_e": -0.09}]}], "rates": {"°C": [100, 200, 300, 400], "log10_rate_constant_cm3_per_molecule_and_s": {"ωB97M-V": [-9.2, -9.2, -9.1, -9.1], "PW6B95-D3(BJ)": [-9.2, -9.2, -9.1, -9.1], "PBE0-D3(BJ)": [-9.2, -9.2, -9.1, -9.1], "r²SCAN-D4": [-9.2, -9.2, -9.1, -9.1], "CCSD(T)": [-9.2, -9.2, -9.1, -9.1], "range": [0.0, 0.0, 0.0, 0.0]}, "ωB97M-V_log10_chance_per_collision": [0.0, 0.0, 0.0, 0.0], "ωB97M-V_limited_at_300_°C_by": "the reactants' meeting, so this is only a ceiling, and the need to line up can make the real rate far lower", "ωB97M-V_tunnelling_factor_at_the_highest_saddle": [1.0, 1.0, 1.0, 1.0]}, "doubts": ["Some of these results are doubtful; see the notes after them."], "notes_on_the_results": {"doubts": ["RuCl4 is lower as a quintet in r²SCAN-D4 (12 kJ/mol), but every method's values are for the singlet.", "RuHCl3 is lower as a triplet in PBE0-D3(BJ) (4 kJ/mol) and r²SCAN-D4 (6 kJ/mol), but every method's values are for the singlet.", "Its highest saddle lies below the free reactants in electronic energy, where transition-state theory overstates the rate."]}, "run_times": ["search over shapes, conformers and spins, with the learned potential OrbMol-v2, 4 runs (4 to 5 atoms): 12 to 31 s each on 4 vCPUs (AMD EPYC).", "ωB97X-D3(BJ) relaxations and vibrations, and single points in four functionals, in PySCF, 2 runs (5 atoms): 2,444 to 3,400 s each on 16 vCPUs (AMD EPYC).", "ωB97X-D3(BJ) relaxations and vibrations, and single points in four functionals, in PySCF, 2 runs (4 atoms): 14 to 18 s each on 4 vCPUs (AMD EPYC).", "search for a reaction's path, with the learned potential OrbMol-v2 (9 atoms): 142 s on 16 vCPUs (AMD EPYC).", "ωB97X-D3(BJ) single points along a path, and a saddle search from its top, in PySCF (9 atoms): 2,398 s on 8 vCPUs (AMD EPYC).", "ωB97X-V single points along a path, in PySCF (9 atoms): 590 s on 32 vCPUs (Intel Xeon).", "ωB97X-D3(BJ) saddle search and vibrations, and single points in four functionals, in PySCF (9 atoms): 1,474 s on 8 vCPUs (AMD EPYC).", "ωB97X-D3(BJ) relaxation of a complex, its vibrations, and single points in four functionals, in PySCF, 2 runs (9 atoms): 492 to 1,085 s each on 8 vCPUs (AMD EPYC).", "CCSD(T) in a triple-zeta basis, and MP2 in that and a quadruple-zeta one, in PySCF (9 atoms): 1,394 s on 16 vCPUs (AMD EPYC).", "CCSD(T) in a triple-zeta basis, and MP2 in that and a quadruple-zeta one, in PySCF, 2 runs (5 atoms): 322 to 392 s each on 8 vCPUs (AMD EPYC).", "CCSD(T) in a triple-zeta basis, and MP2 in that and a quadruple-zeta one, in PySCF, 2 runs (4 atoms): 5 to 42 s each on 4 vCPUs (AMD EPYC)."]}